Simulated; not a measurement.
{"property": "local vibrational modes of a defect", "host": "α-quartz SiO₂", "formula": "SiO2", "defect": "an interstitial C", "symbol": "C_i", "charge": "-2", "space_group_of_the_host": "P3_221", "series": ["Local modes of an interstitial atom in α-quartz SiO₂", "Local modes of C_i in α-quartz SiO₂, by charge", "Local modes of C_i(-2) across hosts"], "method": "Every value is calculated by DFT, and not measured, in the plane-wave PAW program VASP 6.6.1, and is in the meta-GGA r²SCAN unless it's under another method's name. The cell has 72 sites, on the lattice of r²SCAN in our DFT code, with one mean-value k-point, a cutoff of 500 eV and the PAW files C_GW_new, O_GW_new and Si. Its charge has a uniform background, and its forces no correction for that. Each run began with a rough one in PBEsol, from neutral atoms, whose mismatch in charge can set off a BRMIX warning there. The form and spin that it starts from were the lowest at this charge in HSE06, in a search of many sites, shapes and spins in our DFT code, in which this charge is stable for some Fermi levels. That leaves out states whose carrier spreads into the host's bands. Such a search misses a lower form in about 4% of cases. r²SCAN relaxed that start, and moved the light atom (C#1) by ±0.02 Å along three axes. The other force constants began as the perfect supercell's in r²SCAN, with guessed springs for new bonds. Those that a local mode needs were then calculated, by further moves along it, until at least 95% of it lay along calculated moves. That analysis is by our own code. To compare methods, the screened hybrid HSE06 and the GGAs PBEsol and RPBE were each set to relax the defect in that cell, and to move one light atom there along its stiffest axis. All keep that one lattice. Each method's own would change its values. There is no dispersion term, spin–orbit coupling, temperature or zero-point expansion of the lattice.", "lab_check": "For modes of heavier atoms, r²SCAN passed a check against 45 measured lines in semiconductors, with none in an oxide. It found no mode for one. Its harmonic values of the rest were 2.0% off on average and 9% at worst, and its changes between defects in one host were 8% off, with the right sign in 269 of the 270 that were over 3%. HSE06 was about 2% off, and PBEsol and RPBE 3 to 4% too low. Over both H and heavier atoms, 45 isotope shifts were 4.6% off. Most of the measured lines were read in abstracts, reviews and tables, and no mode in a gap of the host's bands was among them.", "known_error": "In 95 defects in oxides, nitrides and other crystals with wide gaps, a cell of about twice this size changed local modes by 0.5% on average and 2.6% at most, but for one that relaxed otherwise. A 2×2×2 k-mesh changed those of about 120 defects by 0.2% on average and 3% at most. Harder PAW files at 950 eV changed 115 defects' modes by 0.5% on average and 7% at most. Moving every atom changed three defects' by at most 0.2%. A mode near a band's edge can count as local in one cell and not in another, and one can be missed if it's weakly localised, above all in a gap, or if it lies mostly on a displaced neighbour. Under 1,000 cm⁻¹ HSE06's values, which come from its forces, are now and then rough. ", "definitions": "A local mode here lies outside the perfect crystal's phonon bands (over 1% above their top, or in a gap and 2.5% clear of them), and has at least 30% of its kinetic energy on the light atoms and their neighbours. The defect's other atoms may have modes of their own, which are given apart, and only where they were calculated and lie over 2% above the bands. The point group is that of the atoms within about 3 Å of the defect, to 0.05 Å. Modes that it makes degenerate are given as one, at their mean, since the cell's shape and its k-points can split them, and can lower the point group too. Wavenumbers are harmonic unless they're called anharmonic, and are for each element's commonest isotope. Whether a mode shows in infrared absorption or Raman scattering isn't calculated. A light atom's force constants and own wavenumbers are with every other atom held, along its three principal axes, and aren't lines of a spectrum. Its quartiles are those of the wavenumbers among which its kinetic energy along that axis is shared once all atoms move. Inside the host's bands these are rough, since they rest mostly on the perfect crystal's force constants, and are no sharp lines. A small v is a vacancy.", "notes": ["The added C has taken a site of O, and the atom between the sites is the O that it ousted."], "structure_in_r²SCAN": {"shape": "One O lies between the sites, with 1 C at 1.46 Å and 1 Si at 1.73 Å. One C lies 0.37 Å from a 2-fold site of O, with 1 O at 1.46 Å and 2 Si at 1.75 to 1.77 Å. Those two atoms are 1.46 Å apart.", "point_group": "C1", "atoms_Å": {"C#1": "0.000 0.000 0.000", "O#2": "0.879 1.031 0.532", "Si#3": "-0.922 0.497 -1.401", "Si#4": "0.520 -1.656 0.340"}, "largest_force_left_eV/Å": 0.007}, "electrons_in_r²SCAN": {"net_spin_μB": 0, "least_gap_within_one_spin_at_the_k_point_eV": 2.66, "energies_of_other_net_spins_above_it_unrelaxed_eV": {"2 μB": 3.16}}, "top_of_the_host's_phonon_bands_in_r²SCAN": "1226 cm⁻¹, from the force constants of a perfect cell of 144 sites. Those lack the long-range field of the longest longitudinal optical waves, which may lie higher, or in a gap. Without that field a gap among the optical bands can also close, and a mode in it then isn't listed.", "local_modes": "In r²SCAN none was found about C#1, whose motion is shared among the host's own modes, or only weakly localised.", "light_atoms_in_r²SCAN": [{"atom": "C#1", "neighbours_Å": {"O#2": 1.456, "Si#3": 1.749, "Si#4": 1.768}, "principal_axes": [{"axis": "-0.48 0.64 -0.60", "force_constant_eV/Å²": 45.6, "own_wavenumber_cm⁻¹": 1017, "quartiles_cm⁻¹": [1080, 1090, 1130]}, {"axis": "-0.48 -0.76 -0.43", "force_constant_eV/Å²": 32.0, "own_wavenumber_cm⁻¹": 852, "quartiles_cm⁻¹": [600, 1010, 1050]}, {"axis": "0.73 -0.08 -0.68", "force_constant_eV/Å²": 6.26, "own_wavenumber_cm⁻¹": 377, "quartiles_cm⁻¹": [240, 380, 440]}]}], "own_wavenumber_of_C#1_along_its_stiffest_axis": {"by_method_cm⁻¹": {"r²SCAN": 1017, "HSE06": 1018, "PBEsol": 978, "RPBE": 992}, "methods'_range_as_%_of_their_mean": 4.0}, "bonds_by_method_Å": {"C#1–O#2": {"r²SCAN": 1.456, "HSE06": 1.439, "PBEsol": 1.439, "RPBE": 1.458}}, "host_crystal": {"primitive_cell_Å": ["4.9192 0.0000 0.0000", "-2.4596 4.2602 0.0000", "0.0000 0.0000 5.4160"], "supercell_matrices": {"72 sites": [[-1, -2, -1], [1, 2, -1], [2, 0, -1]]}}, "run_times": ["r²SCAN relaxation, force constants and local modes, in VASP, in the small cell (73 atoms): 2,701 s on 16 vCPUs (AMD EPYC).", "HSE06 relaxation and displacements, in VASP, in the small cell (73 atoms): 2,621 s on 16 vCPUs (AMD EPYC).", "PBEsol relaxation and displacements, in VASP, in the small cell (73 atoms): 327 s on 16 vCPUs (Intel Xeon).", "RPBE relaxation and displacements, in VASP, in the small cell (73 atoms): 276 s on 16 vCPUs (Intel Xeon).", "r²SCAN single point at another spin, in VASP, in the small cell (73 atoms): 99 s on 16 vCPUs (AMD EPYC)."]}